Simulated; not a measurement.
{"property": "local vibrational modes of a defect", "host": "bixbyite Y₂O₃", "formula": "Y2O3", "defect": "Al on a site of Y", "symbol": "Al_Y", "charge": "+2", "space_group_of_the_host": "Ia-3", "series": ["Local modes of an atom on a site of Y in bixbyite Y₂O₃", "Local modes of Al_Y in bixbyite Y₂O₃, by charge", "Local modes of Al_Y(+2) across hosts"], "method": "Every value is calculated by DFT, and not measured, in the plane-wave PAW program VASP 6.6.1, and is in the meta-GGA r²SCAN unless it's under another method's name. The cell has 80 sites, on the lattice of r²SCAN in our DFT code, with one mean-value k-point, a cutoff of 500 eV and the PAW files Al, O_GW_new and Y_sv. Its charge has a uniform background, and its forces no correction for that. Each run began with a rough one in PBEsol, from neutral atoms, whose mismatch in charge can set off a BRMIX warning there. The form and spin that it starts from were the lowest at this charge in HSE06, in a search of many sites, shapes and spins in our DFT code, on an earlier build, in which this charge is stable for some Fermi levels. That leaves out states whose carrier spreads into the host's bands. Such a search misses a lower form in about 4% of cases. r²SCAN relaxed that start, and moved the light atom (Al#1) by ±0.02 Å along three axes. The other force constants began as the perfect supercell's in r²SCAN, with guessed springs for new bonds. Those that a local mode needs were then calculated, by further moves along it, until at least 95% of it lay along calculated moves. That analysis is by our own code. To compare methods, the screened hybrid HSE06 and the GGAs PBEsol and RPBE were each set to relax the defect in that cell, and to move it there along the highest of those modes, up to three (only the highest of a degenerate set), allowing for a small change in their shape. All keep that one lattice. Each method's own would change its values. There is no dispersion term, spin–orbit coupling, temperature or zero-point expansion of the lattice.", "lab_check": "For modes of heavier atoms, r²SCAN passed a check against 45 measured lines in semiconductors, with none in an oxide. It found no mode for one. Its harmonic values of the rest were 2.0% off on average and 9% at worst, and its changes between defects in one host were 8% off, with the right sign in 269 of the 270 that were over 3%. HSE06 was about 2% off, and PBEsol and RPBE 3 to 4% too low. Over both H and heavier atoms, 45 isotope shifts were 4.6% off. Most of the measured lines were read in abstracts, reviews and tables, and no mode in a gap of the host's bands was among them.", "known_error": "In 95 defects in oxides, nitrides and other crystals with wide gaps, a cell of about twice this size changed local modes by 0.5% on average and 2.6% at most, but for one that relaxed otherwise. A 2×2×2 k-mesh changed those of about 120 defects by 0.2% on average and 3% at most. Harder PAW files at 950 eV changed 115 defects' modes by 0.5% on average and 7% at most. Moving every atom changed three defects' by at most 0.2%. A mode near a band's edge can count as local in one cell and not in another, and one can be missed if it's weakly localised, above all in a gap, or if it lies mostly on a displaced neighbour. Under 1,000 cm⁻¹ HSE06's values, which come from its forces, are now and then rough. ", "definitions": "A local mode here lies outside the perfect crystal's phonon bands (over 1% above their top, or in a gap and 2.5% clear of them), and has at least 30% of its kinetic energy on the light atoms and their neighbours. The defect's other atoms may have modes of their own, which are given apart, and only where they were calculated and lie over 2% above the bands. The point group is that of the atoms within about 3 Å of the defect, to 0.05 Å. Modes that it makes degenerate are given as one, at their mean, since the cell's shape and its k-points can split them, and can lower the point group too. Wavenumbers are harmonic unless they're called anharmonic, and are for each element's commonest isotope. Whether a mode shows in infrared absorption or Raman scattering isn't calculated. A light atom's force constants and own wavenumbers are with every other atom held, along its three principal axes, and aren't lines of a spectrum. Its quartiles are those of the wavenumbers among which its kinetic energy along that axis is shared once all atoms move. Inside the host's bands these are rough, since they rest mostly on the perfect crystal's force constants, and are no sharp lines. A small v is a vacancy.", "notes": ["In the search this charge was not stable in r²SCAN, so it may not occur in equilibrium."], "structure_in_r²SCAN": {"shape": "One Al lies 0.30 Å from a 6-fold site of Y, with 4 O at 1.82 to 1.86 Å.", "point_group": "C2", "atoms_Å": {"Al#1": "0.000 0.000 0.000", "O#2": "1.115 -0.971 1.058", "O#3": "1.117 0.973 -1.054", "O#4": "-0.957 1.083 1.166", "O#5": "-0.955 -1.088 -1.165", "O#6": "-1.747 1.738 -1.423", "O#7": "-1.749 -1.738 1.430"}, "largest_force_left_eV/Å": 0.007}, "electrons_in_r²SCAN": {"net_spin_μB": 2, "moments_in_the_atoms'_spheres_μB": {"O#4": 0.15, "O#5": 0.14, "O#6": 0.58, "O#7": 0.59}, "least_gap_within_one_spin_at_the_k_point_eV": 0.59, "energies_of_other_net_spins_above_it_unrelaxed_eV": {"0 μB, with every electron paired (opposed spins weren't tried, and may lie lower)": 0.68, "4 μB": 4.89}}, "top_of_the_host's_phonon_bands_in_r²SCAN": "619 cm⁻¹, from the force constants of a perfect cell of 160 sites. Those lack the long-range field of the longest longitudinal optical waves, which may lie higher, or in a gap. Without that field a gap among the optical bands can also close, and a mode in it then isn't listed.", "local_modes": [{"r²SCAN_wavenumber_cm⁻¹": 648, "degeneracy": 1, "lies": "5% above the host's phonon bands, but so near them that the longest longitudinal optical waves, which the cell lacks, may reach it", "motion": "It mainly stretches O#2–Al#1.", "shares_of_its_kinetic_energy": {"O#2": 0.56, "Al#1": 0.18, "O#3": 0.04}, "moves_for_a_longest_of_1": {"Al#1": "-0.33 0.18 -0.21", "O#2": "0.58 -0.57 0.59", "O#3": "0.18 0.14 -0.16", "O#4": "-0.04 0.02 0.04", "O#7": "0.05 -0.01 0.05"}, "changes_of_bonds_with_those_moves": {"Al#1–O#3": 0.25, "Al#1–O#2": 1.42, "Al#1–O#5": -0.19}, "isotopes_in_r²SCAN": [{"change": "¹⁸O in place of ¹⁶O at O#2", "wavenumber_cm⁻¹": 630, "shift_cm⁻¹": -18.2}], "by_method_cm⁻¹": {"r²SCAN": 648, "HSE06": 647, "PBEsol": 603, "RPBE": 625}, "methods'_range_as_%_of_their_mean": 7.1}, {"r²SCAN_wavenumber_cm⁻¹": 648, "degeneracy": 1, "lies": "5% above the host's phonon bands, but so near them that the longest longitudinal optical waves, which the cell lacks, may reach it", "motion": "It mainly stretches O#3–Al#1.", "shares_of_its_kinetic_energy": {"O#3": 0.52, "Al#1": 0.21}, "moves_for_a_longest_of_1": {"Al#1": "-0.24 -0.29 0.32", "O#2": "-0.04 0.07 -0.06", "O#3": "0.58 0.57 -0.58", "O#5": "-0.04 -0.02 -0.04", "O#6": "0.06 0.00 -0.06"}, "changes_of_bonds_with_those_moves": {"Al#1–O#3": 1.48, "Al#1–O#2": -0.29, "Al#1–O#4": -0.18}, "direction_of_Al#1's_move": "7° from a ⟨111⟩ direction", "isotopes_in_r²SCAN": [{"change": "¹⁸O in place of ¹⁶O at O#3", "wavenumber_cm⁻¹": 631, "shift_cm⁻¹": -17.3}], "by_method_cm⁻¹": {"r²SCAN": 648, "HSE06": 649, "PBEsol": 599, "RPBE": 620}, "methods'_range_as_%_of_their_mean": 7.9}], "light_atoms_in_r²SCAN": [{"atom": "Al#1", "neighbours_Å": {"O#3": 1.818, "O#2": 1.818, "O#4": 1.857, "O#5": 1.858}, "principal_axes": [{"axis": "-0.04 -0.63 0.77", "force_constant_eV/Å²": 19.7, "own_wavenumber_cm⁻¹": 445, "quartiles_cm⁻¹": [270, 390, 620]}, {"axis": "-1.00 0.03 -0.03", "force_constant_eV/Å²": 18.6, "own_wavenumber_cm⁻¹": 433, "quartiles_cm⁻¹": [240, 400, 540]}, {"axis": "0.00 0.77 0.63", "force_constant_eV/Å²": 16.5, "own_wavenumber_cm⁻¹": 408, "quartiles_cm⁻¹": [220, 370, 540]}]}], "bonds_by_method_Å": {"mean from Al#1 to O#3, O#2, O#4 and O#5": {"r²SCAN": 1.838, "HSE06": 1.84, "PBEsol": 1.859, "RPBE": 1.855}}, "host_crystal": {"primitive_cell_Å": ["5.3045 5.3045 5.3045", "5.3045 -5.3045 -5.3045", "-5.3045 5.3045 -5.3045"], "supercell_matrices": {"80 sites": [[1, 0, 1], [0, 1, 1], [-1, -1, 0]]}}, "run_times": ["r²SCAN relaxation, force constants and local modes, in VASP, in the small cell (80 atoms): 6,335 s on 16 vCPUs (AMD EPYC).", "HSE06 relaxation and displacements, in VASP, in the small cell (80 atoms): 6,315 s on 32 vCPUs (Intel Xeon).", "PBEsol relaxation and displacements, in VASP, in the small cell (80 atoms): 1,648 s on 16 vCPUs (AMD EPYC).", "RPBE relaxation and displacements, in VASP, in the small cell (80 atoms): 2,423 s on 16 vCPUs (AMD EPYC).", "r²SCAN single point at another spin, in VASP, in the small cell, 2 runs (80 atoms): 195 to 439 s each on 16 vCPUs (Intel Xeon)."]}